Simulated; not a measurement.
{"formula": "La2MgTe4", "space_group": "I-42d", "property": "surface energy and band edges", "of": {"face": "(1 1 2)", "terminations": ["Te, with Te at 0.70 Å and La at 1.11 Å beneath it as cut", "Te, with Mg at 1.04 Å beneath it as cut"]}, "method": {"name": "r²SCAN+rVV10 on a slab", "program": "dft"}, "notes": ["The cut breaks 10.9 La–Te (3.28 to 3.51 Å) and 1.8 Mg–Te (2.95 Å) bonds per nm², besides 5.5 Mg–Te (3.65 Å) contacts, for the two new faces together.", "The slab's two sides differ, so its energy and stress are their means, and any pair of numbers is in the order of the terminations.", "The slab is bare and stoichiometric. A learned potential (PET-OMat) chose its cut.", "The values leave out spin–orbit coupling.", "The remaining notes are on the crystal's structure and ground state.", "The gap in r²SCAN+rVV10 is typically 20 to 30% too narrow, by our tests.", "With spin–orbit coupling a gap in r²SCAN+rVV10 is usually too narrow, so it needn't be nearer the real one than the gap without."], "caution": "Some of these results are doubtful; see the notes after them.", "structure": {"cell": {"a": 9.357, "c": 10.041}, "sites": [["Mg", "4a", 0, 0, 0], ["La", "8d", 0.379, 0.25, 0.125], ["Te", "16e", 0.0692, 0.1986, 0.3058]], "relaxed_in": "r²SCAN+rVV10", "starting_structure": "a guess, made by putting other elements into a known structure and scaling its cell", "slab": {"atoms": 70, "thickness_A": 20.0, "surface_cell": {"a": 8.31, "b": 13.23, "gamma": 90.0}}}, "values": {"mean_surface_energy_J_per_m2": null, "ionisation_energy_eV": null, "electron_affinity_eV": null}, "ground_state": {"method": "r²SCAN+rVV10", "program": "dft", "energy_above_hull_meV_per_atom": 87, "magnetic_order": "none"}, "notes_on_the_results": {"notes": ["As cut, the slab has an electric field inside, from a polar cut or from charge that passes between its sides, and it wasn't relaxed. Another termination of this face needn't have one. Such a field tilts a slab's levels, and makes its energy depend on its thickness. So its figures are unreliable, and none is given as a value."], "on_the_method": {"known_error": "None applies, since it gives no value."}}, "run_times": {"this_property": ["The learned potential PET-OMat, first guess at the structure, which DFT may not use (14 atoms): 8 s on 4 vCPUs (AMD EPYC).", "The learned potential PET-OMat, screening and relaxations of candidate slabs, 4 runs (at most 128 atoms): from 1.9 min (1 face) to 12 min (12 faces) on 16 vCPUs (AMD EPYC), summing to 19 min.", "r²SCAN+rVV10 single point, 35 runs: from 11 s (28 atoms, 24 k-points) to 7.0 min (84 atoms, 28 k-points, cell with vacuum) on 16 vCPUs, summing to 67 min.", "r²SCAN+rVV10 single point, 4 runs (14 atoms): from 19 s (42 k-points) to 39 s (45 k-points) on 4 vCPUs, summing to 2.0 min.", "r²SCAN+rVV10 relaxation in a fixed cell, 9 runs (cell with vacuum): from 22 s (28 atoms, 4 k-points, 5 steps) to 8.5 min (112 atoms, 6 k-points, 10 steps) on 16 vCPUs, summing to 19 min.", "r²SCAN+rVV10 single point with band energies, 4 runs (cell with vacuum): from 92 s (42 atoms, 9 k-points, bands at 20 k-points) to 6.1 min (84 atoms, 6 k-points, bands at 17 k-points) on 16 vCPUs (AMD EPYC), summing to 18 min.", "r²SCAN+rVV10 single point with band energies, 2 runs (14 atoms, bands at 1 k-point): 6 s (16 k-points) and 20 s (32 k-points) on 4 vCPUs.", "HSE06 single point with band energies (14 atoms, 32 k-points, bands at 1 k-point): 34 s on 16 vCPUs (AMD EPYC).", "HSE06 single point, 2 runs (56 atoms, 2 k-points, cell with vacuum): 78 s to 3.9 min each on 16 vCPUs.", "Together these used 34 vCPU-hours.", "These runs were for 10 cuts of its faces together."]}}